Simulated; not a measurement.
{"formula": "Y3ZnSn2", "space_group": "Pnma", "property": "magnetic ground state among collinear orders", "method": {"name": "r²SCAN", "program": "dft", "known_error": "On metals with no moment on V to Ni or in an f shell in our tests, it told rightly whether a magnet has a net moment or is an antiferromagnet in 4 of 7, gave moments to 7 of 18 that have no magnetic order, and made weak magnets' moments several times too large. Its competing phases and elements may have used any of our builds. Put on one zero, their energies agreed within 0.13 meV per atom in nine of ten, but about one magnetic run in fifty ended in another state."}, "notes": ["The moments are spins alone, and a site's is that within a sphere whose radius is about 0.4 of its atom's shortest bond.", "A label such as Y1 counts that element's sites, in the structure's order.", "The values with spin–orbit coupling rest on a further run, with no atom moved and the spins started along c. All the others leave it out.", "The polarisation is averaged over about 0.1 eV."], "caution": "Some of these results are doubtful; see the notes after them.", "structure": {"cell": {"a": 12.039, "b": 4.434, "c": 11.856}, "sites": [["Y", "4c", 0.0516, 0.25, 0.1247], ["Y", "4c", 0.2115, 0.25, 0.7994], ["Y", "4c", 0.3694, 0.25, 0.0645], ["Zn", "4c", 0.1424, 0.25, 0.3555], ["Sn", "4c", 0.3127, 0.25, 0.5038], ["Sn", "4c", 0.4834, 0.25, 0.8203]], "relaxed_in": "r²SCAN", "starting_structure": "a guess, made by putting other elements into a known structure and scaling its cell"}, "values": {"magnetic_order": "ferromagnetic", "kind_of_order_is_decided_in_this_method": false, "net_moment_μB_per_formula_unit": 0.36, "magnetisation_T": 0.027, "site_moments_μB": {"Y1": 0.06, "Y2": 0.04, "Y3": 0.04}, "spin_polarisation_at_fermi_level_percent": 23, "with_spin_orbit": {"net_spin_moment_μB_per_formula_unit": 0.33}, "without_it_on_the_same_k_points": {"net_spin_moment_μB_per_formula_unit": 0.32}, "list_of_orders": [{"order": "parallel spins", "energy_meV_per_magnetic_atom": 0}, {"order": "no moments", "energy_meV_per_magnetic_atom": 1.7}]}, "ground_state": {"method": "r²SCAN", "program": "dft", "energy_above_hull_meV_per_atom": 37}, "notes_on_the_results": {"notes": ["By their coarse meshes of k-points, the list's energies can be several meV off.", "The magnetic order is undecided, since the lowest states are too close to rank with confidence. One of them has no moments, and the values are for another. DFT often gives a metal weak moments that the real one lacks, so this one's may not be real.", "No state is clearly lower than this one, of those found from nine collinear starts. The list's distances and energies, per Y, are from rougher runs with fewer k-points, on the structure relaxed from parallel spins. With the full k-points, and relaxed only where that promised a gain, the best other state lies 1.3 meV per Y higher. One rougher run, whose opposed spins are slight within the atomic spheres, ended 1.0 meV per Y above parallel spins, and isn't counted among the other states."]}}